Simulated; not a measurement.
{"material": "amorphous Y₄₂Al₃₂Si₂₆ oxide", "family": "silicate, aluminate and oxynitride glasses", "design": {"Al": 32, "Mg": 0, "Sr": 0, "La": 0, "Y": 42, "Sc": 0, "Ta": 0, "Ti": 0, "nitrogen": 0}, "nominal_atomic_percent": {"Y": 15.97, "Al": 12.17, "Si": 9.89, "O": 61.98}, "method": "One small cell of this glass, which a learned potential quenched from the melt. r²SCAN in the DFT code relaxed the atoms without spin, in a cell whose volume the potential had set, and HSE06 was run on the result. A gap lies between a cell's highest filled and lowest empty levels at Γ, so tail and defect states count. The formation energy is from the elements' crystals and O₂ and N₂ molecules, with no correction. The quench is many orders of magnitude faster than any real melt's, and the glass has no hydrogen or pores, so a deposited film may be denser or lighter. This composition may crystallise or unmix when it is really melted.", "check_against_measurements": "None of these values has been checked against measurements.", "atoms_in_the_cell": {"Al": 9, "O": 49, "Si": 8, "Y": 13}, "shows_crystalline_order": false, "formation_energy_ev_per_atom": -3.371, "r2scan_gap_ev": 4.449, "hse06_gap_ev": 5.485, "relaxation": {"converged": true, "steps": 7, "energy_change_ev": -0.077, "largest_force_left_ev_per_angstrom": 0.046}, "structure_from_the_learned_potential": {"cubic_cell_side_angstrom": 10.124, "positions_angstrom": {"Al": [[7.421, 8.41, 3.018], [3.059, 4.66, 2.996], [2.353, 8.626, 9.361], [8.539, 1.764, 7.715], [0.371, 0.525, 3.432], [5.563, 3.735, 2.374], [4.76, 6.854, 8.505], [9.394, 8.552, 0.477], [3.147, 9.687, 3.748]], "O": [[4.311, 5.989, 7.061], [0.285, 4.298, 5.76], [3.286, 7.999, 3.362], [2.481, 2.957, 5.77], [3.668, 9.234, 0.388], [8.364, 9.86, 10.11], [8.69, 3.923, 3.645], [3.092, 6.97, 9.319], [10.025, 6.044, 3.598], [8.813, 7.513, 6.794], [7.824, 2.984, 6.583], [5.849, 8.269, 8.191], [0.328, 1.637, 7.672], [8.479, 0.451, 6.437], [5.09, 0.706, 6.889], [3.839, 3.235, 2.153], [8.978, 8.236, 2.172], [2.855, 0.035, 5.416], [6.956, 1.396, 8.617], [6.484, 4.902, 5.534], [5.542, 6.227, 9.963], [1.238, 1.649, 0.129], [5.364, 3.274, 7.503], [1.056, 8.169, 0.594], [7.348, 5.09, 7.994], [0.378, 1.706, 4.808], [6.938, 10.053, 3.861], [0.354, 9.169, 4.412], [6.171, 2.436, 3.549], [2.943, 9.342, 7.766], [9.123, 1.229, 2.668], [4.833, 8.578, 5.738], [4.506, 1.457, 9.385], [1.609, 3.834, 8.827], [2.358, 5.823, 1.823], [0.578, 8.723, 8.275], [0.742, 6.156, 7.855], [9.768, 4.738, 1.251], [2.99, 5.363, 4.635], [9.155, 2.854, 9.205], [1.884, 0.211, 2.659], [7.213, 7.439, 4.5], [6.825, 3.712, 1.151], [4.381, 0.533, 3.076], [6.271, 0.974, 1.438], [6.198, 8.239, 1.762], [1.231, 3.73, 3.324], [4.965, 5.369, 2.849], [9.067, 7.081, 9.521]], "Si": [[0.678, 2.512, 9.027], [5.919, 0.899, 2.996], [9.823, 7.359, 8.044], [3.952, 9.677, 6.549], [9.937, 4.59, 2.857], [6.651, 4.117, 6.937], [5.417, 1.767, 8.124], [1.131, 3.169, 4.97]], "Y": [[7.508, 5.373, 10.076], [1.064, 7.695, 2.873], [2.395, 4.883, 6.809], [8.146, 1.994, 4.592], [7.038, 8.885, 6.299], [3.192, 1.316, 1.058], [8.222, 1.863, 0.834], [8.62, 5.705, 5.324], [0.759, 10.011, 6.432], [6.074, 9.521, 10.011], [1.264, 5.673, 10.044], [4.258, 7.162, 1.435], [4.881, 6.439, 4.924]]}}, "structure_relaxed_by_dft": {"cubic_cell_side_angstrom": 10.124, "positions_angstrom": {"Al": [[7.435, 8.426, 3.008], [3.042, 4.659, 3.019], [2.38, 8.61, 9.369], [8.531, 1.792, 7.712], [0.364, 0.512, 3.434], [5.535, 3.739, 2.356], [4.783, 6.816, 8.499], [9.421, 8.56, 0.467], [3.156, 9.688, 3.75]], "O": [[4.299, 5.991, 7.045], [0.303, 4.289, 5.776], [3.291, 7.998, 3.374], [2.499, 2.941, 5.721], [3.688, 9.233, 0.389], [8.375, 9.857, 10.094], [8.682, 3.934, 3.663], [3.116, 6.955, 9.342], [10.027, 6.046, 3.62], [8.81, 7.501, 6.807], [7.84, 3.022, 6.57], [5.878, 8.234, 8.197], [0.316, 1.658, 7.663], [8.464, 0.467, 6.44], [5.098, 0.698, 6.89], [3.806, 3.237, 2.14], [9.001, 8.261, 2.164], [2.848, 0.019, 5.423], [6.943, 1.41, 8.603], [6.486, 4.942, 5.543], [5.541, 6.197, 9.975], [1.221, 1.614, 0.112], [5.364, 3.281, 7.473], [1.08, 8.158, 0.594], [7.33, 5.103, 8.0], [0.356, 1.707, 4.805], [6.938, 10.07, 3.844], [0.34, 9.172, 4.443], [6.169, 2.439, 3.533], [2.974, 9.328, 7.779], [9.118, 1.22, 2.667], [4.843, 8.581, 5.74], [4.471, 1.497, 9.353], [1.604, 3.824, 8.841], [2.346, 5.833, 1.846], [0.566, 8.731, 8.28], [0.766, 6.168, 7.842], [9.778, 4.746, 1.277], [2.969, 5.377, 4.654], [9.144, 2.862, 9.214], [1.876, 0.192, 2.659], [7.243, 7.453, 4.493], [6.818, 3.716, 1.154], [4.381, 0.531, 3.063], [6.248, 0.979, 1.416], [6.215, 8.235, 1.751], [1.221, 3.732, 3.337], [4.942, 5.362, 2.863], [9.096, 7.069, 9.527]], "Si": [[0.662, 2.511, 9.028], [5.912, 0.909, 2.983], [9.834, 7.358, 8.046], [3.956, 9.675, 6.545], [9.935, 4.596, 2.881], [6.653, 4.13, 6.929], [5.409, 1.781, 8.112], [1.126, 3.154, 4.968]], "Y": [[7.507, 5.371, 10.089], [1.078, 7.694, 2.875], [2.398, 4.848, 6.798], [8.14, 1.977, 4.587], [7.035, 8.877, 6.318], [3.189, 1.302, 1.04], [8.209, 1.854, 0.834], [8.632, 5.704, 5.334], [0.773, 10.024, 6.447], [6.074, 9.519, 9.994], [1.262, 5.668, 10.054], [4.256, 7.141, 1.431], [4.848, 6.453, 4.919]]}}, "run_times": ["a learned potential's quench at 7 K/ps in LAMMPS, 4 melts to a run, 4 runs (397 to 400 atoms): 2,935 to 3,519 s each on 4 vCPUs (AMD EPYC, Intel Xeon).", "a learned potential's quench of 6 small cells in LAMMPS (79 atoms): 164 s on 4 vCPUs (Intel Xeon).", "r²SCAN relaxation, 6 runs (79 to 81 atoms): 19 to 61 s each on 16 vCPUs (AMD EPYC, Intel Xeon).", "r²SCAN single point, 6 runs (79 to 81 atoms): 6 to 23 s each on 16 vCPUs (AMD EPYC).", "HSE06 single point, 6 runs (79 to 81 atoms): 13 to 39 s each on 16 vCPUs (AMD EPYC, Intel Xeon)."]}